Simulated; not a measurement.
{"property": "how strain changes a point defect's energies", "host": "silicon", "formula": "Si", "defect": "Al on a site of Si paired with B on a site of Si", "symbol": "Al_Si–B_Si", "method": "Plane-wave PAW DFT, in a supercell of 256 sites with one k-point away from Γ, Gaussian smearing of 0.01 eV and no symmetry, at 0 K and without vibrations, dispersion or spin–orbit coupling. Each charge starts from its own lowest site, structure and spin, which a search of many sites, rebonded shapes and random moves had found in r²SCAN and HSE06, without strain and with an older build. HSE06 relaxed the atoms to 0.005 eV/Å without strain, and to 0.01 at each strain of the series. DD-r²SCAN and r²SCAN each moved the atoms again, without strain. Each method has its own lattice and elastic constants, and its cutoff's middle is 390 eV in HSE06, 450 eV in DD-r²SCAN and 450 eV in r²SCAN. DD-r²SCAN is a dielectric-dependent global hybrid on r²SCAN, whose 8.5% of exact exchange is the inverse of r²SCAN's optical permittivity. G₀W₀ gives only the slope of the host's gap, on r²SCAN's orbitals and lattice and among 6×6×6 k-points, and warned that its gap or screening isn't converged. Each relaxed cell was searched for lower electronic states, with an open shell's net spin held. A strained one starts from the unstrained structure and magnetic order, so another form may come lower under strain. Dipoles come from the stress less the perfect supercell's, averaged over the defect's own symmetry. Charged formation energies have Kumagai and Oba's correction, with r²SCAN's static permittivity and its slope in the strain. Their dipoles take the band edge's own slope, in place of the program's estimated offset.", "known_error": "Against measurements, and as a share of their mean size, HSE06 missed the volumes of 12 dopants in Si, Ge, GaAs and diamond by 20% on average, the pressure shifts of 16 levels in Si, Ge, GaAs and InP by 19%, and the traceless dipoles of 6 defects in Si and diamond by 26%, with every clear sign right. Most of those levels' shifts are largely the band's own. No other host was checked, and so no oxide or nitride.", "definitions": "Strain and stress are positive in tension. The conventional cell's a lies along x and its b in the plane of x and y, and tensors are listed as xx, yy, zz, yz, xz and xy. The elastic dipole is minus the formation energy's slope in the strain, with the atoms' chemical potentials fixed. The relaxation volume is that energy's slope in the pressure, where 1 Å³ is 6.24 meV/GPa. It's the crystal's change of volume at a fixed number of sites. An atom's listed neighbours are only its nearest, and may leave out bonds that are over about a tenth longer. A charged defect's values depend on where its electrons go, and have the Fermi level tied to the valence band's top unless they name the conduction band. Where a strain splits either edge, dipoles and slopes take its mean, while the series takes the highest valence state and the lowest conduction one. Under biaxial strain the crystal is a film on the named plane with a free face, and under uniaxial stress a bar along the named direction with free sides, both by linear elasticity. Slopes are for the printed orientation under each equivalent plane or direction. The series takes at each sign the one that lowers the energy most, as if the defect could turn. Each charge is oriented and turned by itself, so the difference of two charges' printed slopes needn't be a level's.", "notes": ["At the charge -2: In the search this pair lay above its separated parts at every Fermi level, so it isn't bound, and would last only while they can't move."], "host_crystal": {"space_group": "Fd-3m", "a_b_c_Å": {"HSE06": [5.439, 5.439, 5.439], "DD-r²SCAN": [5.438, 5.438, 5.438], "r²SCAN": [5.444, 5.444, 5.444]}, "volume_per_atom_Å3": {"HSE06": 20.11, "DD-r²SCAN": 20.1, "r²SCAN": 20.17}, "bulk_modulus_GPa": {"HSE06": 98, "DD-r²SCAN": 99, "r²SCAN": 97}, "elastic_constants_in_HSE06_GPa": {"C11": 169, "C12": 63, "C44": 81}, "band_gap_eV": {"HSE06": 1.14, "DD-r²SCAN": 1.13, "r²SCAN": 0.77}, "gap_under_pressure_meV_per_GPa": {"HSE06": -17.8, "DD-r²SCAN": -17.0, "r²SCAN": -17.7, "G₀W₀": -15.4}, "dipole_to_add_per_unit_charge_for_the_conduction_band_in_HSE06_eV": [-1.7, -1.7, -1.7, 0.0, 0.0, 0.0]}, "states": [{"charge": 0, "net_spin_μB": 0, "structure_in_HSE06": {"point_group_within_0.04_Å": "3m", "in_words": "One B has 3 Si at 2.03 Å, and lies 0.34 Å from a site of Si, which in the perfect crystal has 4 neighbours at a mean 2.35 Å. One Al has 3 Si at 2.44 Å and 1 B at 2.48 Å, and lies 0.22 Å from a site of Si, which in the perfect crystal has 4 neighbours at a mean 2.35 Å.", "nearest_atoms_Å": ["Al -0.72 0.72 0.72", "B 0.72 -0.72 -0.72", "Si -0.73 -1.73 -1.73", "Si 1.73 0.73 -1.73", "Si 1.73 -1.73 0.73", "Si 0.59 2.18 2.18", "Si -2.18 2.18 -0.59", "Si -2.18 -0.59 2.18"]}, "Bader_charges_and_volumes_in_HSE06": "B -1.88 e and 20.8 Å³; Al +1.82 e and 9.2 Å³", "elastic_dipole_eV": {"HSE06": [-6.4, -6.4, -6.4, -3.6, 3.6, 3.6], "DD-r²SCAN": [-6.8, -6.8, -6.8, -4.0, 4.0, 4.0], "r²SCAN": [-7.0, -7.0, -7.0, -4.1, 4.1, 4.1]}, "relaxation_volume_Å3": {"HSE06": -10.5, "DD-r²SCAN": -11.0, "r²SCAN": -11.5}, "slopes_of_the_formation_energy": {"meV_per_%_of_biaxial_strain": {"(0 0 1), (0 1 0), (1 0 0)": {"HSE06": 81, "DD-r²SCAN": 86, "r²SCAN": 88}}, "meV_per_%_of_strain_under_uniaxial_stress": {"[1 1 0], [1 0 1], [0 1 -1]": {"HSE06": 0, "DD-r²SCAN": -2, "r²SCAN": -3}, "[1 -1 0], [1 0 -1], [0 1 1]": {"HSE06": 76, "DD-r²SCAN": 83, "r²SCAN": 85}}}}, {"charge": -1, "net_spin_μB": 1, "structure_in_HSE06": {"point_group_within_0.04_Å": "3m", "in_words": "One Al has 1 B at 2.30 Å and 3 Si at 2.45 Å, and lies 0.30 Å from a site of Si, which in the perfect crystal has 4 neighbours at a mean 2.35 Å. One B has 3 Si at 2.04 Å and 1 Al at 2.30 Å, and lies 0.24 Å from a site of Si, which in the perfect crystal has 4 neighbours at a mean 2.35 Å. The largest moments, in μB, are 0.22 on B and 0.12 on Al.", "nearest_atoms_Å": ["B -0.67 0.66 0.67", "Al 0.67 -0.66 -0.67", "Si 0.70 1.74 1.74", "Si -1.74 1.74 -0.70", "Si -1.74 -0.70 1.74", "Si -0.56 -2.17 -2.17", "Si 2.17 0.57 -2.17", "Si 2.17 -2.17 0.57"]}, "Bader_charges_and_volumes_in_HSE06": "Al +1.90 e and 8.4 Å³; B -1.95 e and 20.7 Å³", "elastic_dipole_eV": {"HSE06": [-7.3, -7.3, -7.3, -1.7, 1.7, 1.7], "DD-r²SCAN": [-7.3, -7.3, -7.3, -1.8, 1.8, 1.8], "r²SCAN": [-7.3, -7.3, -7.3, -1.9, 1.9, 1.9]}, "relaxation_volume_Å3": {"HSE06": -11.9, "DD-r²SCAN": -11.8, "r²SCAN": -12.2}, "relaxation_volume_with_the_Fermi_level_at_the_conduction_band_Å3": {"HSE06": -9.0, "DD-r²SCAN": -9.0, "r²SCAN": -9.3}, "slopes_of_the_formation_energy": {"meV_per_%_of_biaxial_strain": {"(0 0 1), (0 1 0), (1 0 0)": {"HSE06": 91, "DD-r²SCAN": 92, "r²SCAN": 93}}, "meV_per_%_of_strain_under_uniaxial_stress": {"[1 1 0], [1 0 1], [0 1 -1]": {"HSE06": 24, "DD-r²SCAN": 24, "r²SCAN": 24}, "[1 -1 0], [1 0 -1], [0 1 1]": {"HSE06": 61, "DD-r²SCAN": 62, "r²SCAN": 64}}}}, {"charge": -2, "net_spin_μB": 0, "structure_in_HSE06": {"point_group_within_0.04_Å": "3m", "in_words": "One Al has 1 B at 2.15 Å and 3 Si at 2.46 Å, and lies 0.36 Å from a site of Si, which in the perfect crystal has 4 neighbours at a mean 2.35 Å. One B has 3 Si at 2.04 Å and 1 Al at 2.15 Å, and lies 0.15 Å from a site of Si, which in the perfect crystal has 4 neighbours at a mean 2.35 Å.", "nearest_atoms_Å": ["B -0.62 0.62 0.62", "Al 0.62 -0.62 -0.62", "Si 0.64 1.75 1.75", "Si -1.75 1.75 -0.64", "Si -1.75 -0.64 1.75", "Si -0.54 -2.16 -2.16", "Si 2.16 0.54 -2.16", "Si 2.16 -2.16 0.54"]}, "Bader_charges_and_volumes_in_HSE06": "Al +1.97 e and 7.6 Å³; B -1.98 e and 20.3 Å³", "elastic_dipole_eV": {"HSE06": [-7.9, -7.9, -7.9, 0.3, -0.3, -0.3], "DD-r²SCAN": [-7.9, -7.9, -7.9, 0.3, -0.3, -0.3], "r²SCAN": [-7.8, -7.8, -7.8, 0.3, -0.3, -0.3]}, "relaxation_volume_Å3": {"HSE06": -12.9, "DD-r²SCAN": -12.8, "r²SCAN": -13.0}, "relaxation_volume_with_the_Fermi_level_at_the_conduction_band_Å3": {"HSE06": -7.2, "DD-r²SCAN": -7.3, "r²SCAN": -7.3}, "slopes_of_the_formation_energy": {"meV_per_%_of_biaxial_strain": {"(0 0 1), (0 1 0), (1 0 0)": {"HSE06": 100, "DD-r²SCAN": 100, "r²SCAN": 99}}, "meV_per_%_of_strain_under_uniaxial_stress": {"[1 1 0], [1 0 1], [0 1 -1]": {"HSE06": 50, "DD-r²SCAN": 50, "r²SCAN": 49}, "[1 -1 0], [1 0 -1], [0 1 1]": {"HSE06": 44, "DD-r²SCAN": 44, "r²SCAN": 44}}}}], "levels": [{"transition": "(0/-1)", "above_the_valence_band_eV": {"HSE06": 0.09, "DD-r²SCAN": 0.1, "r²SCAN": 0.01}, "growth_of_its_distance_from_the_valence_band_meV_per_GPa": {"HSE06": -9, "DD-r²SCAN": -5, "r²SCAN": -4}, "growth_of_its_distance_from_the_conduction_band_meV_per_GPa": {"HSE06": -9, "DD-r²SCAN": -12, "r²SCAN": -14}}, {"transition": "(-1/-2)", "above_the_valence_band_eV": {"HSE06": 0.46, "DD-r²SCAN": 0.47, "r²SCAN": 0.32}, "growth_of_its_distance_from_the_valence_band_meV_per_GPa": {"HSE06": -7, "DD-r²SCAN": -6, "r²SCAN": -5}, "growth_of_its_distance_from_the_conduction_band_meV_per_GPa": {"HSE06": -11, "DD-r²SCAN": -11, "r²SCAN": -13}}], "agreement_of_the_methods": "Each of the defect's volumes and slopes has 3 methods. Of the 17 that aren't close to zero, they agree on every sign, and their range is a median 3% of the largest size. They agree on the order of the charges' volumes.", "series_in_HSE06": {"hydrostatic_pressure": {"volume_change_%": [-1.5, 0.0, 1.5], "pressure_GPa": [1.52, 0.0, -1.42], "band_gap_eV": [1.109, 1.136, 1.162], "charge_0": {"change_in_formation_energy_meV": [-102, 0, 90], "mean_distance_from_B_to_its_3_nearest_Si_Å": [2.023, 2.034, 2.045], "mean_distance_from_Al_to_its_3_nearest_Si_Å": [2.435, 2.442, 2.446]}, "charge_-1": {"change_in_formation_energy_meV": [-113, 0, 104], "mean_distance_from_Al_to_its_1_nearest_B_Å": [2.275, 2.302, 2.326], "mean_distance_from_B_to_its_3_nearest_Si_Å": [2.031, 2.043, 2.054]}, "charge_-2": {"change_in_formation_energy_meV": [-123, 0, 114], "mean_distance_from_Al_to_its_1_nearest_B_Å": [2.135, 2.148, 2.161], "mean_distance_from_B_to_its_3_nearest_Si_Å": [2.024, 2.037, 2.049]}, "(0/-1)_above_the_valence_band_eV": [0.079, 0.09, 0.105], "(-1/-2)_above_the_valence_band_eV": [0.448, 0.458, 0.468]}, "biaxial_strain_on_(0 0 1)_unless_another_is_named": {"strain_%": [-2.0, -1.0, 0.0, 1.0, 2.0], "stress_GPa": [-3.92, -1.9, 0.0, 1.8, 3.49], "volume_change_per_unit_strain": 1.26, "band_gap_eV": [0.89, 1.015, 1.136, 0.965, 0.799], "rise_of_the_valence_top_beyond_its_mean_slope_meV": [97, 46, 0, 86, 169], "what_spin–orbit_coupling_would_add_to_that_rise_meV": [0, 0, 0, -14, -16], "charge_0": {"change_in_formation_energy_meV": [-274, -108, 0, 59, 85], "mean_distance_from_B_to_its_3_nearest_Si_Å": [2.02, 2.026, 2.034, 2.044, 2.054], "mean_distance_from_Al_to_its_3_nearest_Si_Å": [2.438, 2.44, 2.442, 2.451, 2.463]}, "charge_-1": {"change_in_formation_energy_meV": [-327, -149, 0, -5, -26], "mean_distance_from_Al_to_its_1_nearest_B_Å": [2.241, 2.273, 2.302, 2.319, 2.326], "mean_distance_from_B_to_its_3_nearest_Si_Å": [2.023, 2.033, 2.043, 2.053, 2.063]}, "charge_-2": {"change_in_formation_energy_meV": [-405, -194, 0, -76, -152], "mean_distance_from_Al_to_its_1_nearest_B_Å": [2.126, 2.137, 2.148, 2.158, 2.169], "mean_distance_from_B_to_its_3_nearest_Si_Å": [2.016, 2.026, 2.037, 2.047, 2.057]}, "(0/-1)_above_the_valence_band_eV": [0.036, 0.049, 0.09, 0.026, -0.021], "notes": ["At +2%, (0/-1) lies in the valence band, so the charge 0 isn't stable in the gap there, though the supercell holds it."], "(-1/-2)_above_the_valence_band_eV": [0.38, 0.412, 0.458, 0.388, 0.331]}, "uniaxial_stress_along_[1 1 0]_unless_another_is_named": {"strain_%": [-1.0, 0.0, 1.0], "stress_GPa": [-1.76, 0.0, 1.7], "volume_change_per_unit_strain": 0.59, "band_gap_eV": [1.027, 1.136, 1.048], "rise_of_the_valence_top_beyond_its_mean_slope_meV": [74, 0, 40], "what_spin–orbit_coupling_would_add_to_that_rise_meV": [-13, 0, -5], "charge_0": {"direction": ["[1 -1 0]", null, "[1 1 0]"], "change_in_formation_energy_meV": [-100, 0, 0], "mean_distance_from_B_to_its_3_nearest_Si_Å": [2.032, 2.034, 2.04], "mean_distance_from_Al_to_its_3_nearest_Si_Å": [2.445, 2.442, 2.448]}, "charge_-1": {"direction": ["[1 -1 0]", null, "[1 1 0]"], "change_in_formation_energy_meV": [-144, 0, -16], "mean_distance_from_Al_to_its_1_nearest_B_Å": [2.279, 2.302, 2.303], "mean_distance_from_B_to_its_3_nearest_Si_Å": [2.039, 2.043, 2.049]}, "charge_-2": {"direction": ["[1 1 0]", null, "[1 -1 0]"], "change_in_formation_energy_meV": [-199, 0, -37], "mean_distance_from_Al_to_its_1_nearest_B_Å": [2.146, 2.148, 2.156], "mean_distance_from_B_to_its_3_nearest_Si_Å": [2.031, 2.037, 2.04]}, "(0/-1)_above_the_valence_band_eV": [0.046, 0.09, 0.074], "(-1/-2)_above_the_valence_band_eV": [0.403, 0.458, 0.437]}}, "run_times": ["HSE06 relaxation and search for lower states of the perfect supercell, in the DFT code (256 atoms): 30 s on one H200.", "HSE06 relaxation and search for lower states, in the DFT code (256 atoms): 38 s on one H200.", "HSE06 relaxations and searches for lower states under strain of the perfect supercell, in the DFT code, 2 runs (256 atoms): 59 to 105 s each on one H100.", "HSE06 relaxations and searches for lower states under strain of the perfect supercell, in the DFT code, 2 runs (256 atoms): 61 to 65 s each on one H200.", "HSE06 relaxations and searches for lower states under strain, in the DFT code, 3 runs (256 atoms): 229 to 268 s each on one H200.", "HSE06 relaxation and search for lower states, in the DFT code, 2 runs (256 atoms): 39 to 42 s each on one H100.", "DD-r²SCAN relaxation and search for lower states of the perfect supercell, in the DFT code (256 atoms): 47 s on one H200.", "DD-r²SCAN relaxation and search for lower states, in the DFT code, 2 runs (256 atoms): 46 to 55 s each on one H200.", "DD-r²SCAN relaxation and search for lower states, in the DFT code (256 atoms): 54 s on one H100.", "r²SCAN relaxation and search for lower states of the perfect supercell, in the DFT code (256 atoms): 158 s on 16 vCPUs (AMD EPYC).", "r²SCAN relaxation and search for lower states, in the DFT code, 3 runs (256 atoms): 280 to 492 s each on 16 vCPUs (Intel Xeon)."]}